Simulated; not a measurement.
{"material": "Fm-3m NdSb(100) on R3m MoS₂(0001)", "family": "metals on semiconductors and insulators", "design": {"substrate": "MoS2 R3m", "film": "NdSb", "fit": 1}, "method": "One abrupt interface between two stoichiometric slabs in vacuum, at 0 K, with the film strained to the substrate. Indices are on the axes of each space group's standard setting. Each crystal was relaxed beforehand in r²SCAN+rVV10 in VASP. The learned potential PET-MAD ranked its faces and endings, and with D3 chose the arrangement, and but for magnetic metals and some other magnets set the film's thinning and inner displacements and each slab's far face, which DFT holds as they are. r²SCAN+rVV10 in our DFT code (PAW, 480 eV, dipole correction) relaxed up to 6 Å on each side of the interface, and the same atoms of each slab alone, for up to three pairs of endings. The values are those of the pair with the highest work of separation less the cost of its two cuts, which is the potential's less what the bare slabs gain in DFT. Band edges are those of the unstrained bulk crystals in HSE06, plus any spin–orbit shift from r²SCAN in VASP, lined up by the atoms' potentials in each slab's middle, and followed to the interface along any field there.", "check_against_measurements": {"summary": "The barriers were compared with published measurements on 249 pairs, whatever face was measured and with a pair's two barriers related by its measured gap, and were 0.45 eV off for electrons and 0.53 for holes (root mean square), with the largest misses on wide gaps. Their differences between two substrates under one metal beat predicting none, though for electrons only narrowly without the gaps of over 5 eV, but those between two metals on one substrate didn't: they were 0.44 eV off against 0.38, though 70% of those measured at 0.2 eV or more had the right sign. The works were compared with those of 62 pairs, mostly from liquid drops on ceramics or glass and then raised by 28% (the median by which the solid metals' calculated surface energies exceed their liquids' measured surface tensions), and were 0.76 J/m² too high on average, most of all on nitrides, SiC and diamond, and their differences were worse than predicting none (1.04 against 0.54 J/m²). The dipole is unchecked. Where two metals' barriers were calculated to differ by 0.65 eV or more, the measured difference was typically a third of that, so a ranking of metals is the calculation's, and may not hold in real contacts. The 25 electron barriers that were calculated at 0.6 eV or less, with 1.5 eV or more for holes, were 0.5 eV too low on average. About a fifth of the library was added after this comparison: most of its magnets, ordered alloys and semimetals, every crystal of over 24 atoms, and those with Pr, Nd or a noble gas. Eleven electron barriers with those metals, seven of them Cr's, were then 0.77 eV off, or 0.43 without Cr on BN, which was 2.2 eV too low. Three more were stopped unfinished.", "properties": {"electron barrier": {"bar": "missed, with an error in a change of substrate of 0.63 eV, against a bar of 0.40 and 1.31 for predicting no change", "least_change_taken_as_resolved": "0.65 eV"}, "hole barrier": {"bar": "missed, with an error in a change of substrate of 0.80 eV, against a bar of 0.40 and 1.71 for predicting no change", "least_change_taken_as_resolved": "0.8 eV"}}, "failed": {"a barrier's change between two metals on one substrate": "an error of 0.44 eV, against a bar of 0.40 and 0.38 for predicting no change", "work of separation": "an error in a change of 1.04 J/m², against a bar of 0.45 and 0.54 for predicting no change"}}, "known_limit": "Against measurements of liquid metals on crystals with a gap, this method's works of separation did worse than predicting no change. They are those of ideal, clean faces, and can be many times the measured ones, above all on diamond, SiC and nitrides. Our DFT code often warns that a k-mesh, which is shifted off Γ, lacks the crystal's symmetry. For 107 bulk crystals with that warning, the HSE06 gaps were within 0.1 eV of VASP's. Its effect on the slabs is untested.", "warnings": ["The 4f electrons of Nd are held in the core, as for a trivalent atom, by pslibrary's PAW files with an added f projector that was set by agreement with VASP.", "Nothing tests how far the two crystals would react in time, or whether this interface could be grown. Other faces, endings or oxygen contents can give very different values."], "caution": "Some of these results are doubtful; see the notes after them.", "substrate": {"formula": "MoS2", "space_group": "R3m", "lattice_lengths_A": [3.178, 3.178, 18.608], "face": "(0001)", "cells_in_the_ending": 1, "outer_planes_before_relaxing": "S, Mo at 1.6 Å", "on_the_relaxed_bare_face": "each element's outermost atom lies at a depth of 0.0 Å for S and 1.6 Å for Mo", "hse06_gap_eV": 1.41, "r2scan_rvv10_gap_without_spin_orbit_coupling_eV": 1.02, "spin_orbit_coupling_included": true, "bare_ionisation_energy_eV": 5.74, "bare_electron_affinity_eV": 4.33}, "film": {"formula": "NdSb", "space_group": "Fm-3m", "lattice_lengths_A": [6.386, 6.386, 6.386], "face": "(100)", "cells_in_the_ending": 1, "outer_planes_before_relaxing": "NdSb, NdSb at 3.2 Å", "on_the_relaxed_bare_face": "each element's outermost atom lies at a depth of 0.0 Å for Sb and 0.2 Å for Nd", "note": "The lattice lengths are the unstrained crystal's, and the bare levels the strained film's.", "bare_work_function_eV": 3.99}, "fit": "5 cells of NdSb(100) on 12 of MoS₂(0001), with [001] along [1-210], in 104.9 Å² and 184 atoms; the film is strained by +3.4% and −0.5% in the plane and −0.1% along its normal", "values": {"electron_barrier_eV": 0.3, "hole_barrier_eV": 1.11, "work_of_separation_J_per_m2": 0.46, "shortest_distance_across_A": 3.16, "interface_dipole_eV": -0.64}, "standard_errors": {}, "definitions": {"electron_barrier_eV": "The substrate's conduction edge less the Fermi level.", "hole_barrier_eV": "The Fermi level less the substrate's valence edge.", "work_of_separation_J_per_m2": "The energy to part the interface into two relaxed slabs, with the film still strained.", "shortest_distance_across_A": "The shortest distance between an atom of the substrate and one of the film.", "interface_dipole_eV": "How far joining raises the film's levels against the substrate's, from where a common vacuum level puts them."}, "search": ["the learned potential PET-MAD, with D3's dispersion, relaxed 32 placings, and has a work of separation of 0.57 J/m² for this one", "MoS₂ ends, before relaxing and in one cell of its face, in S, Mo at 1.6 Å", "NdSb ends, before relaxing and in one cell of its face, in NdSb, NdSb at 3.2 Å", "the potential has no spin, and was given La in place of Nd"], "other_endings": [], "bonding": "shortest distance across 3.16 Å (Nd–S, the film's atom first); contacts within 1.17 times their covalent radii and 0.7 Å of both atoms' shortest: Nd–S 7.6 per nm² at 3.16–3.58 Å", "structure": {"cell_A": [[6.355, 0.0, 0.0], [-3.178, 16.511, 0.0], [0.0, 0.0, 48.0]], "symbols": "S Mo S S Mo S S Mo S S Mo S S Mo S S Mo S S Mo S S Mo S S Mo S S Mo S S Mo S S Mo S S Mo S S Mo S S Mo S S Mo S S Mo S S Mo S S Mo S S Mo S S Mo S S Mo S S Mo S S Mo S S Mo S S Mo S S Mo S S Mo S S Mo S S Mo S S Mo S S Mo S S Mo S S Mo S S Mo S S Mo S S Mo S S Mo S S Mo S S Mo S S Mo S S Mo S S Mo S S Mo S S Mo S S Mo S S Mo S S Mo S Nd Sb Nd Sb Nd Sb Nd Sb Nd Sb Nd Sb Nd Sb Nd Sb Nd Sb Nd Sb Nd Sb Nd Sb Nd Sb Nd Sb Nd Sb Nd Sb Nd Sb Nd Sb Nd Sb Nd Sb", "substrate_atoms": 144, "positions_from_the_learned_potential_A": [[1.59, 0.93, 6.73], [1.59, 2.76, 8.28], [1.59, 0.93, 9.84], [-0.0, 0.0, 12.87], [-0.0, 1.83, 14.43], [0.0, 0.0, 15.98], [-0.0, 1.83, 19.07], [1.59, 0.92, 20.63], [0.0, 1.83, 22.18], [1.59, 0.92, 25.23], [1.59, 2.76, 26.77], [1.59, 0.93, 28.34], [4.76, 0.93, 6.73], [4.76, 2.76, 8.28], [4.76, 0.93, 9.84], [3.18, 0.0, 12.87], [3.18, 1.83, 14.43], [3.18, 0.0, 15.98], [3.18, 1.83, 19.07], [4.77, 0.92, 20.63], [3.18, 1.83, 22.18], [4.77, 0.91, 25.23], [4.77, 2.74, 26.81], [4.77, 0.88, 28.35], [3.18, 3.68, 6.73], [3.18, 5.51, 8.28], [3.18, 3.68, 9.84], [1.59, 2.75, 12.87], [1.59, 4.59, 14.43], [1.59, 2.75, 15.98], [1.59, 4.59, 19.07], [3.18, 3.67, 20.63], [1.59, 4.59, 22.18], [3.19, 3.65, 25.22], [3.18, 5.49, 26.75], [3.17, 3.68, 28.35], [1.59, 6.43, 6.73], [1.59, 8.26, 8.28], [1.59, 6.43, 9.84], [-0.0, 5.5, 12.87], [-0.0, 7.34, 14.43], [0.0, 5.5, 15.98], [-0.0, 7.34, 19.07], [1.59, 6.42, 20.63], [0.0, 7.34, 22.18], [1.59, 6.38, 25.16], [1.59, 8.25, 26.68], [1.59, 6.45, 28.25], [-0.0, 9.18, 6.73], [-0.0, 11.02, 8.28], [-0.0, 9.18, 9.84], [-1.59, 8.26, 12.87], [-1.59, 10.09, 14.43], [-1.59, 8.26, 15.98], [-1.59, 10.09, 19.07], [-0.0, 9.17, 20.63], [-1.59, 10.09, 22.18], [-0.01, 9.17, 25.15], [0.01, 10.99, 26.71], [0.04, 9.17, 28.27], [-0.0, 3.68, 6.73], [-0.0, 5.51, 8.28], [-0.0, 3.68, 9.84], [4.77, 2.75, 12.87], [4.77, 4.59, 14.43], [4.77, 2.75, 15.98], [4.77, 4.59, 19.07], [-0.0, 3.67, 20.63], [4.77, 4.59, 22.18], [-0.01, 3.65, 25.22], [0.01, 5.49, 26.75], [0.01, 3.68, 28.35], [4.76, 6.43, 6.73], [4.76, 8.26, 8.28], [4.76, 6.43, 9.84], [3.18, 5.5, 12.87], [3.18, 7.34, 14.43], [3.18, 5.5, 15.98], [3.18, 7.34, 19.07], [4.77, 6.42, 20.63], [3.18, 7.34, 22.18], [4.77, 6.41, 25.2], [-1.58, 8.26, 26.75], [4.77, 6.43, 28.31], [3.18, 9.18, 6.73], [3.18, 11.02, 8.28], [3.18, 9.18, 9.84], [1.59, 8.26, 12.87], [1.59, 10.09, 14.43], [1.59, 8.26, 15.98], [1.59, 10.09, 19.07], [3.18, 9.17, 20.63], [1.59, 10.09, 22.18], [3.2, 9.17, 25.15], [3.18, 10.99, 26.71], [3.15, 9.17, 28.27], [1.59, 11.93, 6.73], [1.59, 13.77, 8.28], [1.59, 11.93, 9.84], [-0.0, 11.01, 12.87], [-0.0, 12.84, 14.43], [0.0, 11.01, 15.98], [-0.0, 12.84, 19.07], [1.59, 11.92, 20.63], [0.0, 12.84, 22.18], [1.59, 11.92, 25.16], [1.59, 13.74, 26.74], [1.59, 11.89, 28.24], [-0.0, 14.69, 6.73], [3.18, 0.01, 8.28], [-0.0, 14.69, 9.84], [-1.59, 13.76, 12.87], [-1.59, 15.59, 14.43], [-1.59, 13.76, 15.98], [-1.59, 15.59, 19.07], [-0.0, 14.68, 20.63], [-1.59, 15.59, 22.18], [-0.0, 14.69, 25.21], [0.01, 16.5, 26.79], [0.03, 14.65, 28.33], [-1.59, 11.93, 6.73], [-1.59, 13.77, 8.28], [-1.59, 11.93, 9.84], [3.18, 11.01, 12.87], [3.18, 12.84, 14.43], [3.18, 11.01, 15.98], [3.18, 12.84, 19.07], [-1.59, 11.92, 20.63], [3.18, 12.84, 22.18], [-1.58, 11.95, 25.19], [-1.58, 13.77, 26.77], [-1.58, 11.9, 28.29], [3.18, 14.69, 6.73], [6.35, 0.01, 8.28], [3.18, 14.69, 9.84], [1.59, 13.76, 12.87], [1.59, 15.59, 14.43], [1.59, 13.76, 15.98], [1.59, 15.59, 19.07], [3.18, 14.68, 20.63], [1.59, 15.59, 22.18], [3.19, 14.69, 25.21], [-3.17, 16.5, 26.79], [3.15, 14.65, 28.33], [1.59, 5.86, 41.1], [4.77, 5.86, 41.27], [4.77, 5.85, 37.97], [1.59, 5.85, 37.94], [1.59, 5.85, 34.68], [4.77, 5.86, 34.73], [4.77, 5.83, 31.45], [1.59, 5.86, 31.52], [1.59, 12.46, 41.1], [-1.59, 12.46, 41.27], [-1.59, 12.46, 37.97], [1.59, 12.46, 37.94], [1.59, 12.46, 34.7], [-1.59, 12.48, 34.73], [-1.58, 12.5, 31.46], [1.59, 12.48, 31.54], [-1.59, 9.16, 41.1], [1.59, 9.16, 41.27], [1.59, 9.16, 37.97], [-1.59, 9.16, 37.94], [-1.58, 9.16, 34.68], [1.59, 9.16, 34.68], [1.59, 9.17, 31.28], [-1.58, 9.18, 31.54], [4.77, 2.56, 41.1], [1.59, 2.56, 41.27], [1.59, 2.55, 37.97], [4.77, 2.55, 37.94], [4.77, 2.54, 34.68], [1.59, 2.57, 34.68], [1.6, 2.58, 31.15], [4.77, 2.55, 31.55], [-1.59, 15.76, 41.1], [1.59, 15.77, 41.27], [1.59, 15.76, 37.97], [-1.59, 15.76, 37.94], [-1.58, 15.79, 34.68], [1.59, 15.76, 34.68], [1.59, 15.75, 31.27], [-1.58, 15.8, 31.53]], "relaxed_positions_A": [[1.59, 0.93, 6.73], [1.59, 2.76, 8.28], [1.59, 0.93, 9.84], [0.0, 0.0, 12.87], [0.0, 1.83, 14.43], [0.0, 0.0, 15.98], [0.0, 1.83, 19.07], [1.59, 0.92, 20.63], [0.0, 1.83, 22.18], [1.59, 0.91, 25.25], [1.59, 2.76, 26.78], [1.59, 0.94, 28.37], [4.76, 0.93, 6.73], [4.76, 2.76, 8.28], [4.76, 0.93, 9.84], [3.18, 0.0, 12.87], [3.18, 1.83, 14.43], [3.18, 0.0, 15.98], [3.18, 1.83, 19.07], [4.77, 0.92, 20.63], [3.18, 1.83, 22.18], [4.77, 0.91, 25.27], [4.77, 2.74, 26.83], [4.77, 0.89, 28.39], [3.18, 3.68, 6.73], [3.18, 5.51, 8.28], [3.18, 3.68, 9.84], [1.59, 2.75, 12.87], [1.59, 4.59, 14.43], [1.59, 2.75, 15.98], [1.59, 4.59, 19.07], [3.18, 3.67, 20.63], [1.59, 4.59, 22.18], [3.2, 3.66, 25.25], [3.18, 5.5, 26.79], [3.16, 3.67, 28.37], [1.59, 6.43, 6.73], [1.59, 8.26, 8.28], [1.59, 6.43, 9.84], [0.0, 5.5, 12.87], [0.0, 7.34, 14.43], [0.0, 5.5, 15.98], [0.0, 7.34, 19.07], [1.59, 6.42, 20.63], [0.0, 7.34, 22.18], [1.59, 6.39, 25.21], [1.59, 8.25, 26.74], [1.59, 6.43, 28.3], [-0.0, 9.18, 6.73], [-0.0, 11.02, 8.28], [-0.0, 9.18, 9.84], [-1.59, 8.26, 12.87], [-1.59, 10.09, 14.43], [-1.59, 8.26, 15.98], [-1.59, 10.09, 19.07], [0.0, 9.17, 20.63], [-1.59, 10.09, 22.18], [-0.02, 9.17, 25.23], [0.02, 11.0, 26.78], [0.05, 9.17, 28.35], [-0.0, 3.68, 6.73], [-0.0, 5.51, 8.28], [-0.0, 3.68, 9.84], [4.77, 2.75, 12.87], [4.77, 4.59, 14.43], [4.77, 2.75, 15.98], [4.77, 4.59, 19.07], [0.0, 3.67, 20.63], [4.77, 4.59, 22.18], [-0.01, 3.66, 25.25], [0.01, 5.5, 26.79], [0.02, 3.67, 28.37], [4.76, 6.43, 6.73], [4.76, 8.26, 8.28], [4.76, 6.43, 9.84], [3.18, 5.5, 12.87], [3.18, 7.34, 14.43], [3.18, 5.5, 15.98], [3.18, 7.34, 19.07], [4.77, 6.42, 20.63], [3.18, 7.34, 22.18], [4.77, 6.43, 25.27], [-1.58, 8.26, 26.83], [4.77, 6.41, 28.39], [3.18, 9.18, 6.73], [3.18, 11.02, 8.28], [3.18, 9.18, 9.84], [1.59, 8.26, 12.87], [1.59, 10.09, 14.43], [1.59, 8.26, 15.98], [1.59, 10.09, 19.07], [3.18, 9.17, 20.63], [1.59, 10.09, 22.18], [3.2, 9.17, 25.23], [3.17, 11.0, 26.78], [3.14, 9.17, 28.35], [1.59, 11.93, 6.73], [1.59, 13.77, 8.28], [1.59, 11.93, 9.84], [0.0, 11.01, 12.87], [0.0, 12.84, 14.43], [0.0, 11.01, 15.98], [0.0, 12.84, 19.07], [1.59, 11.92, 20.63], [0.0, 12.84, 22.18], [1.59, 11.92, 25.21], [1.59, 13.75, 26.77], [1.59, 11.92, 28.31], [-0.0, 14.69, 6.73], [3.18, 0.01, 8.28], [-0.0, 14.69, 9.84], [-1.59, 13.76, 12.87], [-1.59, 15.59, 14.43], [-1.59, 13.76, 15.98], [-1.59, 15.59, 19.07], [0.0, 14.68, 20.63], [-1.59, 15.59, 22.18], [-0.01, 14.68, 25.25], [0.0, 16.51, 26.81], [0.03, 14.67, 28.37], [-1.59, 11.93, 6.73], [-1.59, 13.77, 8.28], [-1.59, 11.93, 9.84], [3.18, 11.01, 12.87], [3.18, 12.84, 14.43], [3.18, 11.01, 15.98], [3.18, 12.84, 19.07], [-1.59, 11.92, 20.63], [3.18, 12.84, 22.18], [-1.58, 11.94, 25.26], [-1.58, 13.77, 26.82], [-1.58, 11.92, 28.38], [3.18, 14.69, 6.73], [6.35, 0.01, 8.28], [3.18, 14.69, 9.84], [1.59, 13.76, 12.87], [1.59, 15.59, 14.43], [1.59, 13.76, 15.98], [1.59, 15.59, 19.07], [3.18, 14.68, 20.63], [1.59, 15.59, 22.18], [3.19, 14.68, 25.25], [-3.17, 16.51, 26.81], [3.16, 14.67, 28.37], [1.6, 5.87, 40.94], [4.77, 5.87, 41.11], [4.77, 5.87, 37.8], [1.59, 5.87, 37.78], [1.59, 5.86, 34.63], [4.77, 5.87, 34.64], [4.77, 5.88, 31.5], [1.59, 5.86, 31.46], [1.6, 12.48, 40.94], [-1.58, 12.48, 41.11], [-1.58, 12.47, 37.8], [1.59, 12.47, 37.78], [1.59, 12.48, 34.63], [-1.58, 12.47, 34.64], [-1.58, 12.46, 31.5], [1.59, 12.48, 31.47], [-1.58, 9.17, 40.94], [1.6, 9.17, 41.11], [1.59, 9.17, 37.8], [-1.58, 9.17, 37.78], [-1.58, 9.17, 34.62], [1.59, 9.17, 34.61], [1.59, 9.17, 31.46], [-1.58, 9.17, 31.48], [4.77, 2.57, 40.94], [1.6, 2.57, 41.11], [1.59, 2.57, 37.8], [4.77, 2.57, 37.78], [4.77, 2.56, 34.61], [1.59, 2.56, 34.59], [1.59, 2.57, 31.39], [4.77, 2.58, 31.47], [-1.58, 15.78, 40.94], [1.6, 15.78, 41.11], [1.59, 15.77, 37.8], [-1.58, 15.77, 37.78], [-1.58, 15.79, 34.61], [1.59, 15.77, 34.6], [1.59, 15.79, 31.42], [-1.58, 15.76, 31.45]], "largest_force_eV_per_A": 0.055}, "notes_on_the_results": {"warnings": ["NdSb has few states at its Fermi level, which its faces, strain or doping can therefore move, and it's calculated without spin–orbit coupling."]}, "run_times": ["structure search with the learned potential PET-MAD and D3 (184 atoms): 183 s on 16 vCPUs (AMD EPYC).", "r²SCAN+rVV10 potentials and edges of a bulk crystal in our DFT code (3 atoms): 9 s on 16 vCPUs (AMD EPYC).", "HSE06 band edges of a bulk crystal in our DFT code (3 atoms): 17 s on 16 vCPUs (AMD EPYC).", "r²SCAN+rVV10 relaxation of a slab in our DFT code, 3 runs (40 to 184 atoms): 85 to 1,115 s each on 16 vCPUs (AMD EPYC, Intel Xeon).", "r²SCAN+rVV10 single point of a slab in our DFT code, 2 runs (144 to 184 atoms): 118 to 444 s each on 60 vCPUs (AMD EPYC, Intel Xeon).", "r²SCAN+rVV10 single point of a slab in our DFT code (40 atoms): 160 s on 16 vCPUs (Intel Xeon)."]}